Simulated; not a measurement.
{"formula": "Ni5SiS2", "space_group": "I4/mmm", "property": "plasma frequency and Fermi velocity", "method": {"name": "r²SCAN+rVV10", "program": "The DFT code and BoltzTraP2 26.3.1", "known_error": "In our tests on 28 metals, its plasma frequencies missed the measured ones by 13% in the median and were mostly too high, most of all in the magnets Fe and FeSn, at 1.7 and 2.6 times the measured."}, "notes": ["BoltzTraP2 interpolated the bands from 456 irreducible k-points. The sums over the Fermi surface are at 300 K, without spin–orbit coupling. The plasma frequency is Drude's, unscreened. All electrons are taken to have one mean free path λ, which isn't calculated. Correlations that make electrons heavier are left out.", "These are the figures of the magnetic order that is given, and can change much with that order."], "caution": "The crystal's structure or ground state is in some doubt; see the notes after the results.", "values": {"plasma_frequency_eV": 3.01, "rms_fermi_velocity_1e5_m_per_s": 3.5, "resistivity_times_mean_free_path_1e-16_ohm_m2": 20.0, "lowest_plasma_frequency_eV": 0.77, "highest_plasma_frequency_eV": 3.64, "resistivity_times_mean_free_path_along_best_axis_1e-16_ohm_m2": 13.7, "resistivity_times_mean_free_path_along_worst_axis_1e-16_ohm_m2": 240}, "structure": {"cell": {"a": 3.501, "c": 17.006}, "sites": [["Ni", "2a", 0, 0, 0], ["Ni", "8g", 0, 0.5, 0.1002], ["Si", "2b", 0, 0, 0.5], ["S", "4e", 0, 0, 0.1779]], "relaxed_in": "r²SCAN+rVV10", "starting_structure": "a guess, made by putting other elements into a known structure and scaling its cell"}, "ground_state": {"method": "r²SCAN+rVV10", "program": "dft", "energy_above_hull_meV_per_atom": 7, "magnetic_order": "antiferromagnetic", "kind_of_order_is_decided_in_this_method": false}, "notes_on_the_results": {"notes": ["The plasma frequency is 3.64 eV in the ab plane and 0.77 along c, with a root mean square of 3.01. On their own k-mesh, these sums have 0.37 states per eV and atom at the Fermi level.", "The resistivity times λ is 13.7 × 10⁻¹⁶ Ω m² in the ab plane and 240 along c, with a harmonic mean of 20.0.", "The remaining notes are on the crystal's structure and ground state.", "The magnetic order is undecided, since the lowest states are too close to rank with confidence. DFT often gives a metal weak moments that the real one lacks, so this one's may not be real."]}, "run_times": {"this_property": ["r²SCAN+rVV10 single point with band energies, 5 runs (8 atoms, 800 k-points, spin-polarised): from 12 s (bands at 72 k-points) to 31 s (bands at 456 k-points) on 16 vCPUs (AMD EPYC), summing to 1.8 min.", "BoltzTraP2, band interpolation and Boltzmann transport, 3 runs (8 atoms): from 5 s (12 bands, 72 irreducible k-points) to 6 s (14 bands, 456 irreducible k-points) on 4 vCPUs (AMD EPYC), summing to 16 s.", "Together these used 30 vCPU-minutes."]}}